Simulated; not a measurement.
{"property": "segregation of a dopant, solute or vacancy to a planar fault", "host": "Ta", "host_structure": "bcc", "fault": "coherent twin boundary on (1 1 2)", "guest": "Li on a site of Ta", "series": ["Guests on sites of Ta at the coherent twin boundary on (1 1 2) in bcc Ta"], "definition": "A segregation energy is that of the cell with the guest at a site, less that with it at the reference, 8.8 Å from the fault's middle. A negative one means that the fault binds the guest. The crystal is mirrored across the boundary. As the clean fault relaxed, its two sides moved 0.5 Å sideways from the ideal structure's.", "method": "r²SCAN, with plane waves and PAW, in a fixed periodic cell of 156 sites, in which the faults lie 18 Å apart and the guest 9.3 Å from its images. The learned potential PET-MAD, which knows no charge, relaxed 15 starts, with the guest or its neighbours pushed off each site. r²SCAN relaxed every atom, from each ideal site, keeping each start's symmetry, with each grain's centre held sideways. The plane waves faded out smoothly about a cutoff of 330 eV, with Gaussian smearing of 0.2 eV, and energies are taken to zero width. It was relaxed on 4×4×1 k-points, and its energy is on 7×6×2 (generalised). The DFT code's search for lower electronic states ran on each final structure, on the coarser mesh, and included magnetic ones. PBEsol and RPBE repeated the main sites as single points on r²SCAN's structures, at 300 and 300 eV. The structures were scaled by 0.993 for PBEsol and 1.010 for RPBE, which brings the pure host to that functional's own volume. There is no spin–orbit coupling, and no vibration or temperature. Neighbours are listed out to 3.49 Å, or to 1.22 times the nearest one's distance if that is more.", "known_errors": "These segregation energies haven't been checked against measurements. Wider or longer cells, or denser k-meshes, moved the energies of ten substitutional solutes in nonmagnetic elemental metals by 0.005 eV (5%) on average, and at most by 0.02. Larger cells weren't tried in compounds. A search with three times the starts and no symmetry changed one of 13 cases drawn at random, none of them an interstitial, by over 0.01 eV. That was Ni in TiN, by 0.06, which can leave its site in several directions. A metal's expansion is an estimate, corrected by the finer mesh's stress and a guessed stiffness, and can differ by 0.05 Å from its relaxed structure's.", "doubts": ["Some of these results are doubtful; see the notes after them."], "segregation_energy_on_the_site_nearest_the_fault's_middle_eV": {"r2SCAN": -0.066, "PBEsol": -0.097, "RPBE": -0.066}, "agreement": "The methods agree on the sign. They span 0.031, or 41% of their mean size.", "lowest_site_near_the_fault": {"height_ang": -2.08, "segregation_energy_eV": {"r2SCAN": -0.184, "PBEsol": -0.178, "RPBE": -0.166}}, "sites": [{"height_ang": -0.67, "segregation_energy_eV": {"r2SCAN": -0.066, "PBEsol": -0.097, "RPBE": -0.066}, "r2SCAN": {"without_the_guest": {"neighbours_ang": "1 Ta at 2.810, 2 Ta at 2.856, 2 Ta at 2.862, 1 Ta at 2.909, 4 Ta at 3.054, 1 Ta at 3.258, 2 Ta at 3.385", "bader_charge_e": 0.02}, "neighbours_ang": "1 Ta at 2.813, 2 Ta at 2.845, 2 Ta at 2.850, 1 Ta at 2.875, 2 Ta at 3.052, 2 Ta at 3.081, 1 Ta at 3.236, 2 Ta at 3.403", "move_off_the_site_ang": 0.03, "bader_charge_e": 0.82, "segregation_on_the_coarser_mesh_eV": -0.044}}, {"height_ang": -2.08, "segregation_energy_eV": {"r2SCAN": -0.184, "PBEsol": -0.178, "RPBE": -0.166}, "r2SCAN": {"without_the_guest": {"neighbours_ang": "1 Ta at 2.810, 1 Ta at 2.824, 2 Ta at 2.843, 2 Ta at 2.856, 2 Ta at 2.862, 1 Ta at 3.281, 2 Ta at 3.289, 2 Ta at 3.385", "bader_charge_e": -0.04}, "neighbours_ang": "1 Ta at 2.802, 3 Ta at 2.809, 2 Ta at 2.822, 2 Ta at 2.854, 1 Ta at 3.256, 2 Ta at 3.320, 2 Ta at 3.414", "move_off_the_site_ang": 0.05, "bader_charge_e": 0.82, "segregation_on_the_coarser_mesh_eV": -0.16}}, {"height_ang": -3.38, "segregation_energy_eV": {"r2SCAN": 0.054}, "r2SCAN": {"without_the_guest": {"neighbours_ang": "2 Ta at 2.843, 3 Ta at 2.862, 2 Ta at 2.868, 1 Ta at 2.909, 1 Ta at 3.258, 2 Ta at 3.289, 2 Ta at 3.301, 1 Ta at 3.318", "bader_charge_e": 0.02}, "neighbours_ang": "3 Ta at 2.827, 3 Ta at 2.855, 1 Ta at 2.859, 1 Ta at 2.887, 1 Ta at 3.271, 2 Ta at 3.287, 1 Ta at 3.345, 2 Ta at 3.359", "move_off_the_site_ang": 0.03, "bader_charge_e": 0.82, "segregation_on_the_coarser_mesh_eV": 0.069}}, {"height_ang": -7.44, "segregation_energy_eV": {"r2SCAN": -0.033}, "r2SCAN": {"without_the_guest": {"neighbours_ang": "7 Ta at 2.862, 1 Ta at 2.866, 3 Ta at 3.302, 3 Ta at 3.309", "bader_charge_e": 0.0}, "neighbours_ang": "6 Ta at 2.849, 2 Ta at 2.853, 1 Ta at 3.325, 1 Ta at 3.330, 2 Ta at 3.336, 2 Ta at 3.346", "move_off_the_site_ang": 0.0, "bader_charge_e": 0.82, "segregation_on_the_coarser_mesh_eV": -0.03}}, {"height_ang": -8.79, "role": "the reference", "stands_at_eV": 0.0, "r2SCAN": {"without_the_guest": {"neighbours_ang": "8 Ta at 2.862, 6 Ta at 3.307", "bader_charge_e": 0.0}, "neighbours_ang": "2 Ta at 2.843, 6 Ta at 2.852, 2 Ta at 3.325, 4 Ta at 3.346", "move_off_the_site_ang": 0.0, "bader_charge_e": 0.82}}], "relaxation_volume_at_the_reference_from_the_cell's_pressure_r2SCAN_ang3": -3.0, "clean_fault_r2SCAN": {"energy_mJ_per_m2": 255, "expansion_along_the_normal_ang": 0.04, "volume_for_each_site_ang3": 18.09}, "perfect_crystal_r2SCAN": {"space_group": "Im-3m (229)", "unstrained_cell_to_which_the_indices_refer": {"a_ang": 3.305, "b_ang": 3.305, "c_ang": 3.305, "alpha": 90.0, "beta": 90.0, "gamma": 90.0}, "bulk_modulus_at_fixed_shape_and_sites_GPa": 200}, "structures_r2SCAN": {"about": "The atoms are those nearest the guest, in Å from it, with z along the fault's normal.", "cell_ang": [[0.0, -9.348, 0.0], [8.587, 4.674, 0.0], [0.0, 0.0, 35.15]], "at_a_height_of_-0.67_ang": ["Li 0.000 0.000 0.000", "Ta -0.518 0.000 2.764", "Ta 2.842 0.000 0.072", "Ta -2.846 0.000 0.008", "Ta 0.847 -2.343 -1.384", "Ta 0.847 2.343 -1.384", "Ta -1.053 0.000 -2.675", "Ta -1.428 2.323 1.370", "Ta -1.428 -2.323 1.370", "Ta 1.461 -2.338 1.376", "Ta 1.461 2.338 1.376", "Ta 1.829 0.000 -2.670", "Ta -2.022 2.369 -1.371", "Ta -2.022 -2.369 -1.371", "Ta 2.330 0.000 2.822", "Ta -3.388 0.000 2.751", "Ta 3.696 -2.324 -1.347", "Ta 3.696 2.324 -1.347", "Ta -0.087 -2.337 -4.018", "Ta -0.087 2.337 -4.018", "Ta -0.005 -4.674 0.041", "Ta 0.385 -2.327 4.070", "Ta 0.385 2.327 4.070", "Ta -3.907 0.000 -2.667", "Ta -4.278 2.333 1.388", "Ta -4.278 -2.333 1.388"], "at_the_reference": ["Li 0.000 0.000 0.000", "Ta 0.951 0.000 2.679", "Ta -0.951 0.000 -2.679", "Ta 0.944 -2.332 -1.341", "Ta -0.944 2.332 1.341", "Ta 0.944 2.332 -1.341", "Ta -0.944 -2.332 1.341", "Ta 2.853 0.000 0.000", "Ta -2.853 0.000 0.000", "Ta 1.916 0.000 -2.718", "Ta -1.916 0.000 2.718", "Ta 1.941 -2.362 1.360", "Ta -1.941 2.362 -1.360", "Ta 1.941 2.362 1.360", "Ta -1.941 -2.362 -1.360", "Ta -3.798 2.343 1.337", "Ta 3.798 -2.343 -1.337", "Ta -3.798 -2.343 1.337", "Ta 3.798 2.343 -1.337", "Ta 0.007 -2.337 4.030", "Ta -0.007 -2.337 -4.030", "Ta 0.007 2.337 4.030", "Ta -0.007 2.337 -4.030", "Ta 3.811 0.000 2.684", "Ta -3.811 0.000 -2.684", "Ta 0.000 -4.674 0.000"]}, "notes_on_the_results": {"doubts": ["The two farthest sites differ by 0.033 eV, or 18% of the largest energy near the fault, so the reference is that uncertain."]}, "run_times": ["r²SCAN relaxation of the perfect crystal, in the DFT code (1 atoms): 18 s on 8 vCPUs (AMD EPYC).", "a search of a boundary's structures on the learned potential PET-MAD (26 atoms): 58 s on 16 vCPUs (AMD EPYC).", "r²SCAN relaxation of a fault, with single points of it and of the perfect crystal, in the DFT code, in which at least one calculation stopped for want of memory (26 atoms): 2,275 s on 16 vCPUs (AMD EPYC).", "a search of a guest's sites and forms on the learned potential PET-MAD (156 atoms): 28 s on 16 vCPUs (Intel Xeon).", "r²SCAN runs of the wide cell without a guest, in the DFT code, 2 runs (156 atoms): 871 to 1,662 s each on 16 vCPUs (AMD EPYC, Intel Xeon).", "r²SCAN relaxation and single point of a guest at one site, in the DFT code, 5 runs (156 atoms): 2,138 to 3,834 s each on 32 vCPUs (AMD EPYC 9755, Intel Xeon).", "PBEsol search for the perfect crystal's volume, in the DFT code (1 atoms): 7 s on 8 vCPUs (AMD EPYC).", "PBEsol single points on r²SCAN's structures, in the DFT code, 3 runs (156 atoms): 1,694 to 2,819 s each on 16 vCPUs (Intel Xeon, Intel Xeon 6975P-C, Intel Xeon Platinum 8488C).", "RPBE search for the perfect crystal's volume, in the DFT code (1 atoms): 6 s on 8 vCPUs (AMD EPYC).", "RPBE single points on r²SCAN's structures, in the DFT code, 3 runs (156 atoms): 2,623 to 3,212 s each on 16 vCPUs (AMD EPYC 9755, Intel Xeon 6975P-C)."]}